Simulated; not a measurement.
{"formula": "Ta9NbO25", "space_group": "I-4", "property": "orbital make-up of the electronic states", "method": {"name": "r²SCAN, with Löwdin's projections of the states", "program": "our DFT code", "known_error": "In our tests on 61 crystals, our DFT code and VASP agreed within 0.05 eV on a centre and 1 point on a share nine times in ten, but another choice of orbitals often changes a share by 10 to 60% of itself, and typically moves a centre by 0.1 eV, or by 0.3 for an early metal's d and 0.7 for a metal's p."}, "notes": ["Our DFT code projects the states on free atoms' orbitals, made orthogonal by Löwdin's method, and our own script averages over energy, so counts and shares are approximate.", "A shell's centre is the mean energy of the middle 80% of its filled states, over all its element's atoms, and its marks are the means around their 10% and 90% points. Its count includes its share of the bonds, so a formally empty shell has one too.", "What a shell has below the lowest energy that is counted, as in the 2s bands of N, O and F, is left out, so its count can be short.", "Energies are from the valence-band top, and states are counted down to −12 eV. A shell may have gaps between its marks, so its centre is a mean and needn't be a level. Weight in a distant band can pull a mark far out, and the centre too.", "The shares of the highest filled and the lowest empty state are means over any states that are degenerate with them. Those within 0.3 eV can differ, since a flatter band nearby can outweigh that state.", "The rest of the states lies in shells that aren't named, such as most elements' outer s, or in no orbital, as between the atoms. Most metals' empty p shells aren't projected on, so their neighbours' counts and shares take in part of that weight.", "These states are calculated without spin–orbit coupling, which would split Ta 5d.", "The remaining notes are on the crystal's structure and ground state.", "In a wide-gap oxide of Ti, V, Nb, Ta, Mo or W, the gap in r²SCAN is typically 0 to 15% below the measured edge of absorption, by our tests."], "values": {"filled_shells": {"Ta 5d": {"electrons_per_atom": 2.3, "centre_eV": -3.73, "lower_mark_eV": -5.4, "upper_mark_eV": -1.8}, "Nb 4d": {"electrons_per_atom": 2.6, "centre_eV": -3.33, "lower_mark_eV": -4.8, "upper_mark_eV": -1.5}, "O 2p": {"electrons_per_atom": 4.9, "centre_eV": -2.41, "lower_mark_eV": -4.9, "upper_mark_eV": -0.5}}, "shares_within_0.3_eV_of_the_valence_band_top_percent": {"O 2p": 98, "the rest": 1}, "shares_within_0.3_eV_of_the_conduction_band_bottom_percent": {"Ta 5d": 90, "O 2p": 5, "Nb 4d": 3, "the rest": 1}, "shares_of_the_highest_filled_state_percent": {"O 2p": 99, "the rest": 1}, "shares_of_the_lowest_empty_state_percent": {"Ta 5d": 85, "Nb 4d": 9, "O 2p": 5, "the rest": 1}}, "structure": {"cell": {"a": 15.835, "c": 3.821}, "sites": [["Ta", "2a", 0, 0, 0], ["Ta", "8g", 0.1008, 0.22, 0.0051], ["Ta", "8g", 0.1207, 0.6795, 0.9912], ["Nb", "2c", 0, 0.5, 0.25], ["O", "2b", 0, 0, 0.5], ["O", "8g", 0.0129, 0.7217, 0.9999], ["O", "8g", 0.0507, 0.1157, 0.0031], ["O", "8g", 0.0598, 0.4221, 0.5085], ["O", "8g", 0.1124, 0.2517, 0.5048], ["O", "8g", 0.1497, 0.6606, 0.4936], ["O", "8g", 0.177, 0.7859, 0.9957]], "relaxed_in": "r²SCAN", "starting_structure": "a guess, made by putting other elements into another crystal's structure, and relaxing or resizing it with learned potentials"}, "ground_state": {"method": "r²SCAN", "program": "our DFT code", "energy_above_hull_meV_per_atom": 0, "magnetic_order": "none"}, "run_times": {"this_property": ["Our DFT code, r²SCAN single point with density of states (35 atoms, 7×7×7 k-mesh, 15×15×15 k-mesh for the density of states): 9.7 min on 16 vCPUs (AMD EPYC)."]}}